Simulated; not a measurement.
{"formula": "Li4Ra3P4", "space_group": "Immm", "property": "effective masses", "method": {"name": "r²SCAN without spin–orbit coupling or phonons, as the bare bands' conductivity masses, averaged over each edge's carriers at 300 K", "program": "The DFT code and BoltzTraP2 26.3.1", "known_error": "In our tests against HSE06 with spin–orbit coupling, r²SCAN's mean masses were 8% off for the electrons of 12 semiconductors and 13% off for the holes of nine, which were mostly too light."}, "notes": ["A carrier's mass is the harmonic mean over directions.", "The distance to the next band is the least at one k-point, among the states within 0.1 eV of the edge.", "Coordinates of k are in the reciprocal axes of the conventional cell.", "The remaining notes are on the crystal's structure and ground state.", "Nearly all the compounds of Ra from which the hull is built are copies of like elements' compounds, so a missing competing phase is likelier than usual."], "values": {"electron_mass_mₑ": 0.51, "electron_masses_by_direction_mₑ": {"along b": 0.25, "along a": 0.53, "along c": 36}, "electron_density_of_states_mass_mₑ": 1.3, "effective_density_of_conduction_states_at_300_K_per_cm3": 3.8e+19, "conduction_bottom_at": "near k = (0, 0.49, 0.05)", "distance_to_the_next_conduction_band_eV": 0.62, "hole_mass_mₑ": 0.55, "hole_masses_by_direction_mₑ": {"along a": 0.31, "along b": 0.45, "along c": 31}, "hole_density_of_states_mass_mₑ": 1.4, "effective_density_of_valence_states_at_300_K_per_cm3": 4e+19, "valence_top_at": "near k = (0, 0.49, 0.05)", "distance_to_the_next_valence_band_eV": 0.15}, "structure": {"cell": {"a": 4.669, "b": 7.126, "c": 16.146}, "sites": [["Li", "8l", 0, 0.3076, 0.3143], ["Ra", "2a", 0, 0, 0], ["Ra", "4j", 0.5, 0, 0.3709], ["P", "4h", 0, 0.1588, 0.5], ["P", "4i", 0, 0, 0.2128]], "relaxed_in": "r²SCAN", "starting_structure": "a guess, made by putting other elements into another crystal's structure, with its cell estimated from like compounds, by learned potentials and a fit to DFT's volumes"}, "ground_state": {"method": "r²SCAN", "program": "dft", "energy_above_hull_meV_per_atom": 16, "magnetic_order": "none"}, "notes_on_the_results": {"notes": ["The remaining notes are on the crystal's structure and ground state.", "At its size, the gap in r²SCAN is typically 20 to 40% too narrow, by our tests, and can be under half the real one."]}, "run_times": {"this_property": ["r²SCAN single point with band energies, 2 runs (11 atoms, 96 k-points): 32 s (bands at 2 k-points) and 35 s (bands at 48 k-points) on 4 vCPUs (Intel Xeon).", "r²SCAN single point with band energies, 5 runs (11 atoms, 96 k-points): from 10 s (bands at 254 k-points) to 38 s (bands at 251 k-points) on 16 vCPUs, summing to 1.8 min.", "BoltzTraP2, band interpolation and Boltzmann transport (11 atoms, 3 bands, 725 irreducible k-points): 20 s on 4 vCPUs (AMD EPYC).", "Together these used 35 vCPU-minutes."]}}